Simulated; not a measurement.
{"series": "Thermal ALD from [Cu(Me-amd)]2 and AlI3 and then H2", "what_changes": "the film or its face", "about": "These values are gathered from the members' own records, and the series may have further members that aren't given here. A pair of members is compared in the methods that have both. The methods disagree on it if two put it in opposite orders, each by more than any stated margin, and it's otherwise too close to tell if one is within that margin. Signs are counted likewise. A percentage is null where the mean size is within the margin. Agreement between methods doesn't show that they're right.", "quantities": [{"quantity": "the lowest temperature at which the precursor by itself goes on depositing its metal, or a carbide, nitride, oxide or phosphide of it, in K", "methods_and_checks": ["Our own mean-field simulations of thermal ALD on one face of the film, every 25 °C from 50 to 650 °C, with rate constants from plane-wave DFT: rev-vdW-DF2's structures and vibrations, and each functional's single points. Doses are 10 Pa of the precursor for 2 s and 100 Pa of each co-reactant for 10 s. optB88-vdW is close kin to rev-vdW-DF2, and RPBE has no dispersion, which can give a molecule a false barrier to landing. The model has only the film's own surface and buries free carbon only where a quantity says so, so it can miss the decomposition that ends a real window. It assumes that by-products never return, so that an uphill cycle can run, that a dose of Si or B limits itself, and that just one layer of a compound film can react in a cycle, and mixes freely. It also assumes that H and a co-reactant's own species don't crowd the precursor's, though in DFT's layers they do. Many windows rest on that, so a note gives rev-vdW-DF2's value with shared crowding where it differs. Each cycle has its own list of steps, whose choice can change a carbon-bearing precursor's growth hundreds of times, and decide whether there is any. A full layer can jam, since a step's products need their whole size in it, which can give a false lack of growth. Growth can be very sensitive to those sizes: making one residue 7% smaller cut one cycle's a hundredfold, and giving fragments that differ only in H their own sizes, in place of one, moved some onsets by over 200 K, in several functionals alike. Growth counts as the film's where it's near its composition, the precursor doesn't go on depositing with its residues, and no one foreign solid stays favoured, with over one atom a nm² of its foreign elements on the face, through all the doses (in unlimited growth, the precursor's) of the last cycle, or of most of the last ones where they swing. One usually is after some dose, so a real film may be impure. Growth doesn't count as self-limited where a longer dose of the precursor, or of a co-reactant with Al or Zn, was found to raise the deposit steeply, to several layers. All four functionals put every checked deposition from a halide, a carbonyl or RuO4 too far uphill, by about half of its enthalpy's mean size, so a lack of growth, or etching, may be false even where they agree. This model missed our pass mark against published processes (70% of each outcome right, and temperatures within 50 K, better than guessing their median and 75% in order). So did an earlier version, whose cases guided its changes. It ran at its own doses, on flat faces, and is fitted to no case, but wasn't built blind to any. Growth counted, self-limited or not, at any temperature that the paper tried, unless one foreign solid stayed favoured. The figures are rev-vdW-DF2's. Its new cases are too few for a pass. Of 6 processes that grew the metal, it grew it in 3, but all of those are just old cases with one more dose. In 6 that grew an oxide or a nitride, it grew no metal, but nothing else either. For 7 precursors, its temperatures of decomposition were a mean 219 K from the published ones (42% of the absolute temperature; +162 K with its sign), or 120 K (23%; +40 K) if their carbon can become graphite, against 85 K for guessing their median. Many of the published ones are only upper bounds, and one is disputed. On the old cases, which are no test of the changes, it grew the metal in 19 of the 24 that did (RPBE in 4, and rev-vdW-DF2 in 2 if every adsorbate crowds every other), and wrongly in 3 of the 11 that didn't. It was off by 78 K (16%; +58 K) in 18 lowest reported temperatures of growth, against 47 K for guessing, and by 267 K (50%; +255 K) in 8 of decomposition, or 126 K (24%; +37 K) with graphite, against 86 K. Temperatures outside 50 to 650 °C count as those ends, and without graphite 9 of the 15 precursors didn't decompose below 650 °C. Most of the processes that grew the metal burn the ligands of Ru, Rh or Ir, and none confirms the model's growth from a chloride, or of a silicide or an aluminide. The model also missed our pass mark on published processes for Co, Cu, Ni, Pt, W and four nitrides, with no silicide or aluminide among them. They were listed beforehand, but the model was then changed after runs on closely related cycles, and a few weren't calculated. In rev-vdW-DF2 it grew the metal in 13 of 15 that did (7 if every adsorbate crowds every other, and 4 in RPBE), though two of those were only a Cu precursor's own decomposition. The count stayed at 13 until more of nitrogen's steps were added, which made it 14, but that came after these results had been seen, so the gain is no test. It grew the metal in just 2 of 12 more that had been set aside as poorer tests. It grew a conducting nitride in 2 of 10 that did, and only from 450 °C. Of 28 that gave an oxide, another nitride or nothing, it wrongly grew the conductor in 11 (4 with that crowding), and nothing in 14. With O₂ or O₃ as the only co-reactant, all 12 processes of Co, Cu, Ni and W really gave oxides, but it gave the metal in 7. It was off by a mean 122 K (23% of the absolute temperature; +89 K with its sign) in 11 lowest reported temperatures of growth, most of all on the nitrides, against 79 K for guessing their median. In 11 temperatures of decomposition, many only bounds and none on Cu or Ni, it was off by 264 K (51%; +264 K), or 135 K (26%; +84 K) with graphite, against 66 K. Those figures count as 650 °C the 2 that didn't grow below that, and the 7 that didn't decompose (1 with graphite)."], "members": [{"member": "η₂-CuAl(001)", "note": "Any metal from the precursor by itself grows at this compound face's rates, though it would soon cover the face, so such growth may be false. At 350 to 375 °C in r²SCAN+rVV10 the deposit rises in step with the precursor's dose, though the precursor alone deposits almost nothing. That run has only the shared steps, and may crowd the precursor's own O, N or Si differently, so either result may be false. As the precursor lands, a ligand already lets go of much of its hold on the metal, so its binding includes that, and its first barriers aren't those of the whole molecule. Whether a search finds such a form is partly chance, and can make similar precursors' binding differ by over 2 eV. The precursor's carbon has no sink in the model's main runs, so any that stays shuts the face, and limits the growth by assumption. A lack of deposition by the precursor alone, or a window's upper end, is therefore no sign that it's stable. In the other limit, if its carbon can also become graphite with no barrier, which may be too easy, the precursor alone first goes on depositing at 225 °C in rev-vdW-DF2. Only bare C atoms and chains become graphite, so any other fragments can jam the face, and delay that by over 100 K.", "rev-vdW-DF2": 498.0, "r²SCAN+rVV10": 548.0, "optB88-vdW": 498.0, "RPBE": 523.0}, {"member": "θ-CuAl₂(001)", "note": "No temperature can be given in RPBE. With shared crowding, none. Any metal from the precursor by itself grows at this compound face's rates, though it would soon cover the face, so such growth may be false. As the precursor lands, a ligand already lets go of much of its hold on the metal, so its binding includes that, and its first barriers aren't those of the whole molecule. Whether a search finds such a form is partly chance, and can make similar precursors' binding differ by over 2 eV. The precursor's carbon has no sink in the model's main runs, so any that stays shuts the face, and limits the growth by assumption. A lack of deposition by the precursor alone, or a window's upper end, is therefore no sign that it's stable. In the other limit, if its carbon can also become graphite with no barrier, which may be too easy, the precursor alone first goes on depositing at 625 °C in rev-vdW-DF2. Only bare C atoms and chains become graphite, so any other fragments can jam the face, and delay that by over 100 K. Near or below the simulated amounts of Cu* and N*, DFT's layers rebuild the face or react, so their saturation is unsure, and a real face may go on reacting.", "rev-vdW-DF2": 848.0, "r²SCAN+rVV10": 923.0, "optB88-vdW": 873.0}, {"member": "θ-CuAl₂(101)", "note": "With shared crowding, 523 K. Any metal from the precursor by itself grows at this compound face's rates, though it would soon cover the face, so such growth may be false. As the precursor lands, a ligand already lets go of much of its hold on the metal, so its binding includes that, and its first barriers aren't those of the whole molecule. Whether a search finds such a form is partly chance, and can make similar precursors' binding differ by over 2 eV. The precursor's carbon has no sink in the model's main runs, so any that stays shuts the face, and limits the growth by assumption. A lack of deposition by the precursor alone, or a window's upper end, is therefore no sign that it's stable. In the other limit, if its carbon can also become graphite with no barrier, which may be too easy, the precursor alone first goes on depositing at 400 °C in rev-vdW-DF2. Only bare C atoms and chains become graphite, so any other fragments can jam the face, and delay that by over 100 K. Near or below the simulated amounts of Cu*, Me-amd*, C* and N*, DFT's layers rebuild the face or react, so their saturation is unsure, and a real face may go on reacting.", "rev-vdW-DF2": 673.0, "r²SCAN+rVV10": 723.0, "optB88-vdW": 423.0, "RPBE": 523.0}], "agreement": {"margin": 25.0, "all methods but RPBE": {"on_each_member's_sign": {"agree": 3, "disagree": 0}, "on_each_pair's_order": {"agree": 2, "disagree": 1}}, "all methods": {"on_each_member's_sign": {"agree": 3, "disagree": 0}, "on_each_pair's_order": {"agree": 2, "disagree": 1}}, "r²SCAN+rVV10 against rev-vdW-DF2": {"on_each_member's_sign": {"agree": 3, "disagree": 0}, "on_each_pair's_order": {"agree": 3, "disagree": 0}, "mean_difference": 58.3, "mean_absolute_difference_as_percent_of_the_mean_size": 8.7, "mean_absolute_difference_in_changes_between_members_as_percent_of_their_mean_size": 7.1}, "optB88-vdW against rev-vdW-DF2": {"on_each_member's_sign": {"agree": 3, "disagree": 0}, "on_each_pair's_order": {"agree": 2, "disagree": 1}, "mean_difference": -75.0, "mean_absolute_difference_as_percent_of_the_mean_size": 13.6, "mean_absolute_difference_in_changes_between_members_as_percent_of_their_mean_size": 78.6}, "RPBE against rev-vdW-DF2": {"on_each_member's_sign": {"agree": 2, "disagree": 0}, "on_each_pair's_order": {"agree": 0, "disagree": 0, "too_close_to_tell": 1}, "mean_difference": -62.5, "mean_absolute_difference_as_percent_of_the_mean_size": 14.9, "mean_absolute_difference_in_changes_between_members_as_percent_of_their_mean_size": 100.0}}}, {"quantity": "the lowest temperature at which one dose of the precursor by itself leaves a C atom a nm² in broken ligands, in K", "methods_and_checks": ["Our own mean-field simulations of thermal ALD on one face of the film, every 25 °C from 50 to 650 °C, with rate constants from plane-wave DFT: rev-vdW-DF2's structures and vibrations, and each functional's single points. Doses are 10 Pa of the precursor for 2 s and 100 Pa of each co-reactant for 10 s. optB88-vdW is close kin to rev-vdW-DF2, and RPBE has no dispersion, which can give a molecule a false barrier to landing. The model has only the film's own surface and buries free carbon only where a quantity says so, so it can miss the decomposition that ends a real window. It assumes that by-products never return, so that an uphill cycle can run, that a dose of Si or B limits itself, and that just one layer of a compound film can react in a cycle, and mixes freely. It also assumes that H and a co-reactant's own species don't crowd the precursor's, though in DFT's layers they do. Many windows rest on that, so a note gives rev-vdW-DF2's value with shared crowding where it differs. Each cycle has its own list of steps, whose choice can change a carbon-bearing precursor's growth hundreds of times, and decide whether there is any. A full layer can jam, since a step's products need their whole size in it, which can give a false lack of growth. Growth can be very sensitive to those sizes: making one residue 7% smaller cut one cycle's a hundredfold, and giving fragments that differ only in H their own sizes, in place of one, moved some onsets by over 200 K, in several functionals alike. Growth counts as the film's where it's near its composition, the precursor doesn't go on depositing with its residues, and no one foreign solid stays favoured, with over one atom a nm² of its foreign elements on the face, through all the doses (in unlimited growth, the precursor's) of the last cycle, or of most of the last ones where they swing. One usually is after some dose, so a real film may be impure. Growth doesn't count as self-limited where a longer dose of the precursor, or of a co-reactant with Al or Zn, was found to raise the deposit steeply, to several layers. All four functionals put every checked deposition from a halide, a carbonyl or RuO4 too far uphill, by about half of its enthalpy's mean size, so a lack of growth, or etching, may be false even where they agree. This model missed our pass mark against published processes (70% of each outcome right, and temperatures within 50 K, better than guessing their median and 75% in order). So did an earlier version, whose cases guided its changes. It ran at its own doses, on flat faces, and is fitted to no case, but wasn't built blind to any. Growth counted, self-limited or not, at any temperature that the paper tried, unless one foreign solid stayed favoured. The figures are rev-vdW-DF2's. Its new cases are too few for a pass. Of 6 processes that grew the metal, it grew it in 3, but all of those are just old cases with one more dose. In 6 that grew an oxide or a nitride, it grew no metal, but nothing else either. For 7 precursors, its temperatures of decomposition were a mean 219 K from the published ones (42% of the absolute temperature; +162 K with its sign), or 120 K (23%; +40 K) if their carbon can become graphite, against 85 K for guessing their median. Many of the published ones are only upper bounds, and one is disputed. On the old cases, which are no test of the changes, it grew the metal in 19 of the 24 that did (RPBE in 4, and rev-vdW-DF2 in 2 if every adsorbate crowds every other), and wrongly in 3 of the 11 that didn't. It was off by 78 K (16%; +58 K) in 18 lowest reported temperatures of growth, against 47 K for guessing, and by 267 K (50%; +255 K) in 8 of decomposition, or 126 K (24%; +37 K) with graphite, against 86 K. Temperatures outside 50 to 650 °C count as those ends, and without graphite 9 of the 15 precursors didn't decompose below 650 °C. Most of the processes that grew the metal burn the ligands of Ru, Rh or Ir, and none confirms the model's growth from a chloride, or of a silicide or an aluminide. The model also missed our pass mark on published processes for Co, Cu, Ni, Pt, W and four nitrides, with no silicide or aluminide among them. They were listed beforehand, but the model was then changed after runs on closely related cycles, and a few weren't calculated. In rev-vdW-DF2 it grew the metal in 13 of 15 that did (7 if every adsorbate crowds every other, and 4 in RPBE), though two of those were only a Cu precursor's own decomposition. The count stayed at 13 until more of nitrogen's steps were added, which made it 14, but that came after these results had been seen, so the gain is no test. It grew the metal in just 2 of 12 more that had been set aside as poorer tests. It grew a conducting nitride in 2 of 10 that did, and only from 450 °C. Of 28 that gave an oxide, another nitride or nothing, it wrongly grew the conductor in 11 (4 with that crowding), and nothing in 14. With O₂ or O₃ as the only co-reactant, all 12 processes of Co, Cu, Ni and W really gave oxides, but it gave the metal in 7. It was off by a mean 122 K (23% of the absolute temperature; +89 K with its sign) in 11 lowest reported temperatures of growth, most of all on the nitrides, against 79 K for guessing their median. In 11 temperatures of decomposition, many only bounds and none on Cu or Ni, it was off by 264 K (51%; +264 K), or 135 K (26%; +84 K) with graphite, against 66 K. Those figures count as 650 °C the 2 that didn't grow below that, and the 7 that didn't decompose (1 with graphite)."], "members": [{"member": "η₂-CuAl(001)", "note": "None up to 923 K in RPBE. With shared crowding, 498 K. Any metal from the precursor by itself grows at this compound face's rates, though it would soon cover the face, so such growth may be false. At 350 to 375 °C in r²SCAN+rVV10 the deposit rises in step with the precursor's dose, though the precursor alone deposits almost nothing. That run has only the shared steps, and may crowd the precursor's own O, N or Si differently, so either result may be false. As the precursor lands, a ligand already lets go of much of its hold on the metal, so its binding includes that, and its first barriers aren't those of the whole molecule. Whether a search finds such a form is partly chance, and can make similar precursors' binding differ by over 2 eV. The precursor's carbon has no sink in the model's main runs, so any that stays shuts the face, and limits the growth by assumption. A lack of deposition by the precursor alone, or a window's upper end, is therefore no sign that it's stable. In the other limit, if its carbon can also become graphite with no barrier, which may be too easy, the precursor alone first goes on depositing at 225 °C in rev-vdW-DF2. Only bare C atoms and chains become graphite, so any other fragments can jam the face, and delay that by over 100 K.", "rev-vdW-DF2": 523.0, "r²SCAN+rVV10": 573.0, "optB88-vdW": 498.0}, {"member": "θ-CuAl₂(001)", "note": "Perhaps lower in rev-vdW-DF2, r²SCAN+rVV10, optB88-vdW and RPBE. Any metal from the precursor by itself grows at this compound face's rates, though it would soon cover the face, so such growth may be false. As the precursor lands, a ligand already lets go of much of its hold on the metal, so its binding includes that, and its first barriers aren't those of the whole molecule. Whether a search finds such a form is partly chance, and can make similar precursors' binding differ by over 2 eV. The precursor's carbon has no sink in the model's main runs, so any that stays shuts the face, and limits the growth by assumption. A lack of deposition by the precursor alone, or a window's upper end, is therefore no sign that it's stable. In the other limit, if its carbon can also become graphite with no barrier, which may be too easy, the precursor alone first goes on depositing at 625 °C in rev-vdW-DF2. Only bare C atoms and chains become graphite, so any other fragments can jam the face, and delay that by over 100 K. Near or below the simulated amounts of Cu* and N*, DFT's layers rebuild the face or react, so their saturation is unsure, and a real face may go on reacting.", "rev-vdW-DF2": 323.0, "r²SCAN+rVV10": 323.0, "optB88-vdW": 323.0, "RPBE": 323.0}, {"member": "θ-CuAl₂(101)", "note": "Any metal from the precursor by itself grows at this compound face's rates, though it would soon cover the face, so such growth may be false. As the precursor lands, a ligand already lets go of much of its hold on the metal, so its binding includes that, and its first barriers aren't those of the whole molecule. Whether a search finds such a form is partly chance, and can make similar precursors' binding differ by over 2 eV. The precursor's carbon has no sink in the model's main runs, so any that stays shuts the face, and limits the growth by assumption. A lack of deposition by the precursor alone, or a window's upper end, is therefore no sign that it's stable. In the other limit, if its carbon can also become graphite with no barrier, which may be too easy, the precursor alone first goes on depositing at 400 °C in rev-vdW-DF2. Only bare C atoms and chains become graphite, so any other fragments can jam the face, and delay that by over 100 K. Near or below the simulated amounts of Cu*, Me-amd*, C* and N*, DFT's layers rebuild the face or react, so their saturation is unsure, and a real face may go on reacting.", "rev-vdW-DF2": 398.0, "r²SCAN+rVV10": 373.0, "optB88-vdW": 398.0, "RPBE": 448.0}], "agreement": {"margin": 25.0, "all methods but RPBE": {"on_each_member's_sign": {"agree": 3, "disagree": 0}, "on_each_pair's_order": {"agree": 3, "disagree": 0}}, "all methods": {"on_each_member's_sign": {"agree": 3, "disagree": 0}, "on_each_pair's_order": {"agree": 3, "disagree": 0}}, "r²SCAN+rVV10 against rev-vdW-DF2": {"on_each_member's_sign": {"agree": 3, "disagree": 0}, "on_each_pair's_order": {"agree": 3, "disagree": 0}, "mean_difference": 8.33, "mean_absolute_difference_as_percent_of_the_mean_size": 6.0, "mean_absolute_difference_in_changes_between_members_as_percent_of_their_mean_size": 37.5}, "optB88-vdW against rev-vdW-DF2": {"on_each_member's_sign": {"agree": 3, "disagree": 0}, "on_each_pair's_order": {"agree": 3, "disagree": 0}, "mean_difference": -8.33, "mean_absolute_difference_as_percent_of_the_mean_size": 2.0, "mean_absolute_difference_in_changes_between_members_as_percent_of_their_mean_size": 12.5}, "RPBE against rev-vdW-DF2": {"on_each_member's_sign": {"agree": 2, "disagree": 0}, "on_each_pair's_order": {"agree": 1, "disagree": 0}, "mean_difference": 25.0, "mean_absolute_difference_as_percent_of_the_mean_size": 6.9, "mean_absolute_difference_in_changes_between_members_as_percent_of_their_mean_size": 66.7}}}, {"quantity": "the lowest temperature at which the precursor by itself goes on depositing if its carbon can also become graphite with no barrier, in K", "methods_and_checks": ["Our own mean-field simulations of thermal ALD on one face of the film, every 25 °C from 50 to 650 °C, with rate constants from plane-wave DFT: rev-vdW-DF2's structures and vibrations, and each functional's single points. Doses are 10 Pa of the precursor for 2 s and 100 Pa of each co-reactant for 10 s. optB88-vdW is close kin to rev-vdW-DF2, and RPBE has no dispersion, which can give a molecule a false barrier to landing. The model has only the film's own surface and buries free carbon only where a quantity says so, so it can miss the decomposition that ends a real window. It assumes that by-products never return, so that an uphill cycle can run, that a dose of Si or B limits itself, and that just one layer of a compound film can react in a cycle, and mixes freely. It also assumes that H and a co-reactant's own species don't crowd the precursor's, though in DFT's layers they do. Many windows rest on that, so a note gives rev-vdW-DF2's value with shared crowding where it differs. Each cycle has its own list of steps, whose choice can change a carbon-bearing precursor's growth hundreds of times, and decide whether there is any. A full layer can jam, since a step's products need their whole size in it, which can give a false lack of growth. Growth can be very sensitive to those sizes: making one residue 7% smaller cut one cycle's a hundredfold, and giving fragments that differ only in H their own sizes, in place of one, moved some onsets by over 200 K, in several functionals alike. Growth counts as the film's where it's near its composition, the precursor doesn't go on depositing with its residues, and no one foreign solid stays favoured, with over one atom a nm² of its foreign elements on the face, through all the doses (in unlimited growth, the precursor's) of the last cycle, or of most of the last ones where they swing. One usually is after some dose, so a real film may be impure. Growth doesn't count as self-limited where a longer dose of the precursor, or of a co-reactant with Al or Zn, was found to raise the deposit steeply, to several layers. All four functionals put every checked deposition from a halide, a carbonyl or RuO4 too far uphill, by about half of its enthalpy's mean size, so a lack of growth, or etching, may be false even where they agree. This model missed our pass mark against published processes (70% of each outcome right, and temperatures within 50 K, better than guessing their median and 75% in order). So did an earlier version, whose cases guided its changes. It ran at its own doses, on flat faces, and is fitted to no case, but wasn't built blind to any. Growth counted, self-limited or not, at any temperature that the paper tried, unless one foreign solid stayed favoured. The figures are rev-vdW-DF2's. Its new cases are too few for a pass. Of 6 processes that grew the metal, it grew it in 3, but all of those are just old cases with one more dose. In 6 that grew an oxide or a nitride, it grew no metal, but nothing else either. For 7 precursors, its temperatures of decomposition were a mean 219 K from the published ones (42% of the absolute temperature; +162 K with its sign), or 120 K (23%; +40 K) if their carbon can become graphite, against 85 K for guessing their median. Many of the published ones are only upper bounds, and one is disputed. On the old cases, which are no test of the changes, it grew the metal in 19 of the 24 that did (RPBE in 4, and rev-vdW-DF2 in 2 if every adsorbate crowds every other), and wrongly in 3 of the 11 that didn't. It was off by 78 K (16%; +58 K) in 18 lowest reported temperatures of growth, against 47 K for guessing, and by 267 K (50%; +255 K) in 8 of decomposition, or 126 K (24%; +37 K) with graphite, against 86 K. Temperatures outside 50 to 650 °C count as those ends, and without graphite 9 of the 15 precursors didn't decompose below 650 °C. Most of the processes that grew the metal burn the ligands of Ru, Rh or Ir, and none confirms the model's growth from a chloride, or of a silicide or an aluminide. The model also missed our pass mark on published processes for Co, Cu, Ni, Pt, W and four nitrides, with no silicide or aluminide among them. They were listed beforehand, but the model was then changed after runs on closely related cycles, and a few weren't calculated. In rev-vdW-DF2 it grew the metal in 13 of 15 that did (7 if every adsorbate crowds every other, and 4 in RPBE), though two of those were only a Cu precursor's own decomposition. The count stayed at 13 until more of nitrogen's steps were added, which made it 14, but that came after these results had been seen, so the gain is no test. It grew the metal in just 2 of 12 more that had been set aside as poorer tests. It grew a conducting nitride in 2 of 10 that did, and only from 450 °C. Of 28 that gave an oxide, another nitride or nothing, it wrongly grew the conductor in 11 (4 with that crowding), and nothing in 14. With O₂ or O₃ as the only co-reactant, all 12 processes of Co, Cu, Ni and W really gave oxides, but it gave the metal in 7. It was off by a mean 122 K (23% of the absolute temperature; +89 K with its sign) in 11 lowest reported temperatures of growth, most of all on the nitrides, against 79 K for guessing their median. In 11 temperatures of decomposition, many only bounds and none on Cu or Ni, it was off by 264 K (51%; +264 K), or 135 K (26%; +84 K) with graphite, against 66 K. Those figures count as 650 °C the 2 that didn't grow below that, and the 7 that didn't decompose (1 with graphite)."], "members": [{"member": "η₂-CuAl(001)", "note": "Any metal from the precursor by itself grows at this compound face's rates, though it would soon cover the face, so such growth may be false. At 350 to 375 °C in r²SCAN+rVV10 the deposit rises in step with the precursor's dose, though the precursor alone deposits almost nothing. That run has only the shared steps, and may crowd the precursor's own O, N or Si differently, so either result may be false. As the precursor lands, a ligand already lets go of much of its hold on the metal, so its binding includes that, and its first barriers aren't those of the whole molecule. Whether a search finds such a form is partly chance, and can make similar precursors' binding differ by over 2 eV. The precursor's carbon has no sink in the model's main runs, so any that stays shuts the face, and limits the growth by assumption. A lack of deposition by the precursor alone, or a window's upper end, is therefore no sign that it's stable. In the other limit, if its carbon can also become graphite with no barrier, which may be too easy, the precursor alone first goes on depositing at 225 °C in rev-vdW-DF2. Only bare C atoms and chains become graphite, so any other fragments can jam the face, and delay that by over 100 K.", "rev-vdW-DF2": 498.0, "r²SCAN+rVV10": 548.0, "optB88-vdW": 498.0, "RPBE": 523.0}, {"member": "θ-CuAl₂(001)", "note": "No temperature can be given in r²SCAN+rVV10, optB88-vdW and RPBE. With shared crowding, none. Any metal from the precursor by itself grows at this compound face's rates, though it would soon cover the face, so such growth may be false. As the precursor lands, a ligand already lets go of much of its hold on the metal, so its binding includes that, and its first barriers aren't those of the whole molecule. Whether a search finds such a form is partly chance, and can make similar precursors' binding differ by over 2 eV. The precursor's carbon has no sink in the model's main runs, so any that stays shuts the face, and limits the growth by assumption. A lack of deposition by the precursor alone, or a window's upper end, is therefore no sign that it's stable. In the other limit, if its carbon can also become graphite with no barrier, which may be too easy, the precursor alone first goes on depositing at 625 °C in rev-vdW-DF2. Only bare C atoms and chains become graphite, so any other fragments can jam the face, and delay that by over 100 K. Near or below the simulated amounts of Cu* and N*, DFT's layers rebuild the face or react, so their saturation is unsure, and a real face may go on reacting.", "rev-vdW-DF2": 898.0}, {"member": "θ-CuAl₂(101)", "note": "With shared crowding, 523 K. Any metal from the precursor by itself grows at this compound face's rates, though it would soon cover the face, so such growth may be false. As the precursor lands, a ligand already lets go of much of its hold on the metal, so its binding includes that, and its first barriers aren't those of the whole molecule. Whether a search finds such a form is partly chance, and can make similar precursors' binding differ by over 2 eV. The precursor's carbon has no sink in the model's main runs, so any that stays shuts the face, and limits the growth by assumption. A lack of deposition by the precursor alone, or a window's upper end, is therefore no sign that it's stable. In the other limit, if its carbon can also become graphite with no barrier, which may be too easy, the precursor alone first goes on depositing at 400 °C in rev-vdW-DF2. Only bare C atoms and chains become graphite, so any other fragments can jam the face, and delay that by over 100 K. Near or below the simulated amounts of Cu*, Me-amd*, C* and N*, DFT's layers rebuild the face or react, so their saturation is unsure, and a real face may go on reacting.", "rev-vdW-DF2": 673.0, "r²SCAN+rVV10": 723.0, "optB88-vdW": 423.0, "RPBE": 523.0}], "agreement": {"margin": 25.0, "all methods but RPBE": {"on_each_member's_sign": {"agree": 2, "disagree": 0}, "on_each_pair's_order": {"agree": 0, "disagree": 1}}, "all methods": {"on_each_member's_sign": {"agree": 2, "disagree": 0}, "on_each_pair's_order": {"agree": 0, "disagree": 1}}, "r²SCAN+rVV10 against rev-vdW-DF2": {"on_each_member's_sign": {"agree": 2, "disagree": 0}, "on_each_pair's_order": {"agree": 1, "disagree": 0}, "mean_difference": 50.0, "mean_absolute_difference_as_percent_of_the_mean_size": 8.5, "mean_absolute_difference_in_changes_between_members_as_percent_of_their_mean_size": 0.0}, "optB88-vdW against rev-vdW-DF2": {"on_each_member's_sign": {"agree": 2, "disagree": 0}, "on_each_pair's_order": {"agree": 0, "disagree": 1}, "mean_difference": -125.0, "mean_absolute_difference_as_percent_of_the_mean_size": 21.3, "mean_absolute_difference_in_changes_between_members_as_percent_of_their_mean_size": 142.9}, "RPBE against rev-vdW-DF2": {"on_each_member's_sign": {"agree": 2, "disagree": 0}, "on_each_pair's_order": {"agree": 0, "disagree": 0, "too_close_to_tell": 1}, "mean_difference": -62.5, "mean_absolute_difference_as_percent_of_the_mean_size": 14.9, "mean_absolute_difference_in_changes_between_members_as_percent_of_their_mean_size": 100.0}}}, {"quantity": "the width of the film's window of self-limited growth up to 400 °C, in K (25 for each temperature in it)", "methods_and_checks": ["Our own mean-field simulations of thermal ALD on one face of the film, every 25 °C from 50 to 650 °C, with rate constants from plane-wave DFT: rev-vdW-DF2's structures and vibrations, and each functional's single points. Doses are 10 Pa of the precursor for 2 s and 100 Pa of each co-reactant for 10 s. optB88-vdW is close kin to rev-vdW-DF2, and RPBE has no dispersion, which can give a molecule a false barrier to landing. The model has only the film's own surface and buries free carbon only where a quantity says so, so it can miss the decomposition that ends a real window. It assumes that by-products never return, so that an uphill cycle can run, that a dose of Si or B limits itself, and that just one layer of a compound film can react in a cycle, and mixes freely. It also assumes that H and a co-reactant's own species don't crowd the precursor's, though in DFT's layers they do. Many windows rest on that, so a note gives rev-vdW-DF2's value with shared crowding where it differs. Each cycle has its own list of steps, whose choice can change a carbon-bearing precursor's growth hundreds of times, and decide whether there is any. A full layer can jam, since a step's products need their whole size in it, which can give a false lack of growth. Growth can be very sensitive to those sizes: making one residue 7% smaller cut one cycle's a hundredfold, and giving fragments that differ only in H their own sizes, in place of one, moved some onsets by over 200 K, in several functionals alike. Growth counts as the film's where it's near its composition, the precursor doesn't go on depositing with its residues, and no one foreign solid stays favoured, with over one atom a nm² of its foreign elements on the face, through all the doses (in unlimited growth, the precursor's) of the last cycle, or of most of the last ones where they swing. One usually is after some dose, so a real film may be impure. Growth doesn't count as self-limited where a longer dose of the precursor, or of a co-reactant with Al or Zn, was found to raise the deposit steeply, to several layers. All four functionals put every checked deposition from a halide, a carbonyl or RuO4 too far uphill, by about half of its enthalpy's mean size, so a lack of growth, or etching, may be false even where they agree. This model missed our pass mark against published processes (70% of each outcome right, and temperatures within 50 K, better than guessing their median and 75% in order). So did an earlier version, whose cases guided its changes. It ran at its own doses, on flat faces, and is fitted to no case, but wasn't built blind to any. Growth counted, self-limited or not, at any temperature that the paper tried, unless one foreign solid stayed favoured. The figures are rev-vdW-DF2's. Its new cases are too few for a pass. Of 6 processes that grew the metal, it grew it in 3, but all of those are just old cases with one more dose. In 6 that grew an oxide or a nitride, it grew no metal, but nothing else either. For 7 precursors, its temperatures of decomposition were a mean 219 K from the published ones (42% of the absolute temperature; +162 K with its sign), or 120 K (23%; +40 K) if their carbon can become graphite, against 85 K for guessing their median. Many of the published ones are only upper bounds, and one is disputed. On the old cases, which are no test of the changes, it grew the metal in 19 of the 24 that did (RPBE in 4, and rev-vdW-DF2 in 2 if every adsorbate crowds every other), and wrongly in 3 of the 11 that didn't. It was off by 78 K (16%; +58 K) in 18 lowest reported temperatures of growth, against 47 K for guessing, and by 267 K (50%; +255 K) in 8 of decomposition, or 126 K (24%; +37 K) with graphite, against 86 K. Temperatures outside 50 to 650 °C count as those ends, and without graphite 9 of the 15 precursors didn't decompose below 650 °C. Most of the processes that grew the metal burn the ligands of Ru, Rh or Ir, and none confirms the model's growth from a chloride, or of a silicide or an aluminide. The model also missed our pass mark on published processes for Co, Cu, Ni, Pt, W and four nitrides, with no silicide or aluminide among them. They were listed beforehand, but the model was then changed after runs on closely related cycles, and a few weren't calculated. In rev-vdW-DF2 it grew the metal in 13 of 15 that did (7 if every adsorbate crowds every other, and 4 in RPBE), though two of those were only a Cu precursor's own decomposition. The count stayed at 13 until more of nitrogen's steps were added, which made it 14, but that came after these results had been seen, so the gain is no test. It grew the metal in just 2 of 12 more that had been set aside as poorer tests. It grew a conducting nitride in 2 of 10 that did, and only from 450 °C. Of 28 that gave an oxide, another nitride or nothing, it wrongly grew the conductor in 11 (4 with that crowding), and nothing in 14. With O₂ or O₃ as the only co-reactant, all 12 processes of Co, Cu, Ni and W really gave oxides, but it gave the metal in 7. It was off by a mean 122 K (23% of the absolute temperature; +89 K with its sign) in 11 lowest reported temperatures of growth, most of all on the nitrides, against 79 K for guessing their median. In 11 temperatures of decomposition, many only bounds and none on Cu or Ni, it was off by 264 K (51%; +264 K), or 135 K (26%; +84 K) with graphite, against 66 K. Those figures count as 650 °C the 2 that didn't grow below that, and the 7 that didn't decompose (1 with graphite)."], "members": [{"member": "η₂-CuAl(001)", "note": "Any metal from the precursor by itself grows at this compound face's rates, though it would soon cover the face, so such growth may be false. At 350 to 375 °C in r²SCAN+rVV10 the deposit rises in step with the precursor's dose, though the precursor alone deposits almost nothing. That run has only the shared steps, and may crowd the precursor's own O, N or Si differently, so either result may be false. As the precursor lands, a ligand already lets go of much of its hold on the metal, so its binding includes that, and its first barriers aren't those of the whole molecule. Whether a search finds such a form is partly chance, and can make similar precursors' binding differ by over 2 eV. The precursor's carbon has no sink in the model's main runs, so any that stays shuts the face, and limits the growth by assumption. A lack of deposition by the precursor alone, or a window's upper end, is therefore no sign that it's stable. In the other limit, if its carbon can also become graphite with no barrier, which may be too easy, the precursor alone first goes on depositing at 225 °C in rev-vdW-DF2. Only bare C atoms and chains become graphite, so any other fragments can jam the face, and delay that by over 100 K. Growth counts as self-limited at 325 °C in r²SCAN+rVV10, though it's unlimited at a lower temperature. Only thresholds tell the two apart, so it may still rise in step with the dose. ", "rev-vdW-DF2": 0.0, "r²SCAN+rVV10": 0.0, "optB88-vdW": 0.0, "RPBE": 0.0}, {"member": "θ-CuAl₂(001)", "note": "Any metal from the precursor by itself grows at this compound face's rates, though it would soon cover the face, so such growth may be false. As the precursor lands, a ligand already lets go of much of its hold on the metal, so its binding includes that, and its first barriers aren't those of the whole molecule. Whether a search finds such a form is partly chance, and can make similar precursors' binding differ by over 2 eV. The precursor's carbon has no sink in the model's main runs, so any that stays shuts the face, and limits the growth by assumption. A lack of deposition by the precursor alone, or a window's upper end, is therefore no sign that it's stable. In the other limit, if its carbon can also become graphite with no barrier, which may be too easy, the precursor alone first goes on depositing at 625 °C in rev-vdW-DF2. Only bare C atoms and chains become graphite, so any other fragments can jam the face, and delay that by over 100 K. At 175 to 200 °C in optB88-vdW the cycles don't settle, but swing, and their mean is given. Such swings need the model's uniform layer, and may not be real. Up to 400 °C the film is etched as CuI in only some functionals (350 to 400 °C in RPBE), so that may be their error. At 350 °C that gas's vapour pressure is about 1e-5 Pa in rev-vdW-DF2, 1e-9 Pa in r²SCAN+rVV10, 1e-6 Pa in optB88-vdW and 1e2 Pa in RPBE. Near or below the simulated amounts of Cu*, I* and N*, DFT's layers rebuild the face or react, so their saturation is unsure, and a real face may go on reacting.", "rev-vdW-DF2": 0.0, "r²SCAN+rVV10": 0.0, "optB88-vdW": 0.0, "RPBE": 0.0}, {"member": "θ-CuAl₂(101)", "note": "Any metal from the precursor by itself grows at this compound face's rates, though it would soon cover the face, so such growth may be false. As the precursor lands, a ligand already lets go of much of its hold on the metal, so its binding includes that, and its first barriers aren't those of the whole molecule. Whether a search finds such a form is partly chance, and can make similar precursors' binding differ by over 2 eV. The precursor's carbon has no sink in the model's main runs, so any that stays shuts the face, and limits the growth by assumption. A lack of deposition by the precursor alone, or a window's upper end, is therefore no sign that it's stable. In the other limit, if its carbon can also become graphite with no barrier, which may be too easy, the precursor alone first goes on depositing at 400 °C in rev-vdW-DF2. Only bare C atoms and chains become graphite, so any other fragments can jam the face, and delay that by over 100 K. Growth counts as self-limited at 325 °C in RPBE, though it's unlimited at a lower temperature. Only thresholds tell the two apart, so it may still rise in step with the dose. Up to 400 °C the film is etched as CuI in only some functionals (375 to 400 °C in RPBE), so that may be their error. At 375 °C that gas's vapour pressure is about 1e-5 Pa in rev-vdW-DF2, 1e-8 Pa in r²SCAN+rVV10, 1e-5 Pa in optB88-vdW and 1e2 Pa in RPBE. Near or below the simulated amounts of Cu*, Me-amd*, C*, I* and N*, DFT's layers rebuild the face or react, so their saturation is unsure, and a real face may go on reacting.", "rev-vdW-DF2": 0.0, "r²SCAN+rVV10": 0.0, "optB88-vdW": 0.0, "RPBE": 0.0}], "agreement": {"margin": 25.0, "all methods but RPBE": {"on_each_member's_sign": {"agree": 0, "disagree": 0, "too_close_to_tell": 3}, "on_each_pair's_order": {"agree": 0, "disagree": 0, "too_close_to_tell": 3}}, "all methods": {"on_each_member's_sign": {"agree": 0, "disagree": 0, "too_close_to_tell": 3}, "on_each_pair's_order": {"agree": 0, "disagree": 0, "too_close_to_tell": 3}}, "r²SCAN+rVV10 against rev-vdW-DF2": {"on_each_member's_sign": {"agree": 0, "disagree": 0, "too_close_to_tell": 3}, "on_each_pair's_order": {"agree": 0, "disagree": 0, "too_close_to_tell": 3}, "mean_difference": 0.0, "mean_absolute_difference_as_percent_of_the_mean_size": null, "mean_absolute_difference_in_changes_between_members_as_percent_of_their_mean_size": null}, "optB88-vdW against rev-vdW-DF2": {"on_each_member's_sign": {"agree": 0, "disagree": 0, "too_close_to_tell": 3}, "on_each_pair's_order": {"agree": 0, "disagree": 0, "too_close_to_tell": 3}, "mean_difference": 0.0, "mean_absolute_difference_as_percent_of_the_mean_size": null, "mean_absolute_difference_in_changes_between_members_as_percent_of_their_mean_size": null}, "RPBE against rev-vdW-DF2": {"on_each_member's_sign": {"agree": 0, "disagree": 0, "too_close_to_tell": 3}, "on_each_pair's_order": {"agree": 0, "disagree": 0, "too_close_to_tell": 3}, "mean_difference": 0.0, "mean_absolute_difference_as_percent_of_the_mean_size": null, "mean_absolute_difference_in_changes_between_members_as_percent_of_their_mean_size": null}}}]}